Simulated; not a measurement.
{"formula": "Y4Se7S", "space_group": "P1", "property": "Bader charges", "method": {"name": "r²SCAN, with Bader's analysis of the density", "program": "our DFT code", "known_error": "In our tests on over 100 crystals, our DFT code's and VASP's mean charges of an element differed by 0.01 e in the median, and by about 0.3 e at most, in perchlorates, where our DFT code's match a calculation with all the electrons."}, "notes": ["Sites are numbered by element in the order of the structure's list, and are given only where an element's atoms differ by 0.05 e or more.", "A Bader charge is not an oxidation state: in a salt it's usually smaller, and in an alloy it also counts how the atoms share the space.", "Our own script averages the atoms' charges, and gives any maximum of the density on a bond between two like atoms of a non-metal or metalloid to those atoms."], "caution": "The crystal's structure or ground state is in some doubt; see the notes after the results.", "values": {"mean_charges_e": {"Y": 1.97, "Se": -0.93, "S": -1.37}, "charges_of_unlike_sites_e": {"Se1": -1.3, "Se2": -0.67, "Se3": -0.64, "Se4": -1.3, "Se5": -1.3, "Se6": -0.66, "Se7": -0.65}, "mean_basin_volumes_Å3": {"Y": 14.9, "Se": 26.7, "S": 28.0}}, "structure": {"cell": {"a": 4.058, "b": 8.234, "c": 8.212, "alpha": 90.2, "beta": 90.03, "gamma": 89.95}, "sites": [["Y", "1a", 0, 0, 0], ["Y", "1a", 0.048, 0.4998, 0.0102], ["Y", "1a", 0.4837, 0.7602, 0.56], ["Y", "1a", 0.5585, 0.2475, 0.5589], ["Se", "1a", 0.0297, 0.5008, 0.6534], ["Se", "1a", 0.0865, 0.2452, 0.2865], ["Se", "1a", 0.4632, 0.0058, 0.2798], ["Se", "1a", 0.5132, 0.753, 0.9127], ["Se", "1a", 0.5291, 0.2503, 0.9126], ["Se", "1a", 0.578, 0.5081, 0.282], ["Se", "1a", 0.9532, 0.7476, 0.2858], ["S", "1a", 0.0103, 0.0001, 0.6514]], "relaxed_in": "r²SCAN", "starting_structure": "a guess, made by putting other elements into another crystal's structure, and relaxing or resizing it with learned potentials"}, "ground_state": {"method": "r²SCAN", "program": "our DFT code", "energy_above_hull_meV_per_atom": 34, "magnetic_order": "none"}, "notes_on_the_results": {"notes": ["The remaining notes are on the crystal's structure and ground state.", "In r²SCAN, a gap as narrow as this crystal's is often half the real one, or less."]}, "run_times": {"this_property": ["Our DFT code, r²SCAN single point with Bader charges (12 atoms, 144 k-points): 17 s on 16 vCPUs (AMD EPYC)."]}}